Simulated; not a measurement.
{"series": "The wires of NiAl (CsCl type) along [111]", "what_changes": "the diameter, and with it the cross-section's shape and any surplus element", "about": "These values are gathered from the members' own records, and the series may have further members that aren't given here. A pair of members is compared in the methods that have both. The methods disagree on it if two put it in opposite orders, each by more than any stated margin, and it's otherwise too close to tell if one is within that margin. Signs are counted likewise. A percentage is null where the mean size is within the margin. Agreement between methods doesn't show that they're right.", "quantities": [{"quantity": "the ballistic conductance per area along [111], in 1/(fΩ m²)", "methods_and_checks": ["Plane-wave DFT in VASP, for perfect, free-standing cuts through the crystal, relaxed in r²SCAN in their shortest repeat, and scaled to each other method's lattice. Sizes are nominal. The ballistic conductance counts the open channels at 300 K, and isn't a resistivity. It hasn't been checked against measurements."], "members": [{"member": "0.42 nm, of Al3Ni3", "r²SCAN": 1.65, "PBEsol": 1.73, "RPBE": 1.62}, {"member": "0.65 nm, of Al7Ni7", "r²SCAN": 1.12, "PBEsol": 1.14, "RPBE": 1.08}, {"member": "0.85 nm, of Al12Ni12", "r²SCAN": 1.02, "PBEsol": 1.02, "RPBE": 0.98}, {"member": "1.07 nm, of Al19Ni19", "r²SCAN": 0.866, "PBEsol": 0.889, "RPBE": 0.868}, {"member": "1.27 nm, of Al27Ni27", "r²SCAN": 0.743, "PBEsol": 0.8, "RPBE": 0.791}, {"member": "1.49 nm, of Al37Ni37", "r²SCAN": 0.894, "PBEsol": 0.913, "RPBE": 0.916}, {"member": "1.92 nm, of Al61Ni61", "r²SCAN": 0.784, "PBEsol": 0.782, "RPBE": 0.775}], "agreement": {"margin": 0.03, "all methods": {"on_each_member's_sign": {"agree": 7, "disagree": 0}, "on_each_pair's_order": {"agree": 19, "disagree": 0, "too_close_to_tell": 2}}, "PBEsol against r²SCAN": {"on_each_member's_sign": {"agree": 7, "disagree": 0}, "on_each_pair's_order": {"agree": 19, "disagree": 0, "too_close_to_tell": 2}, "mean_difference": 0.0281, "mean_absolute_difference_as_percent_of_the_mean_size": 2.8, "mean_absolute_difference_in_changes_between_members_as_percent_of_their_mean_size": 10.3}, "RPBE against r²SCAN": {"on_each_member's_sign": {"agree": 7, "disagree": 0}, "on_each_pair's_order": {"agree": 19, "disagree": 0, "too_close_to_tell": 2}, "mean_difference": -0.00671, "mean_absolute_difference_as_percent_of_the_mean_size": 2.7, "mean_absolute_difference_in_changes_between_members_as_percent_of_their_mean_size": 11.8}}}, {"quantity": "the excess energy over the bulk and any surplus element, for the nominal surface, in J/m²", "methods_and_checks": ["Plane-wave DFT in VASP, for perfect, free-standing cuts through the crystal, relaxed in r²SCAN in their shortest repeat, and scaled to each other method's lattice. Sizes are nominal. The ballistic conductance counts the open channels at 300 K, and isn't a resistivity. It hasn't been checked against measurements."], "members": [{"member": "0.42 nm, of Al3Ni3", "r²SCAN": 2.31, "PBEsol": 2.32, "RPBE": 1.83}, {"member": "0.65 nm, of Al7Ni7", "r²SCAN": 2.22, "PBEsol": 2.24, "RPBE": 1.78}, {"member": "0.85 nm, of Al12Ni12", "r²SCAN": 2.16, "PBEsol": 2.18, "RPBE": 1.73}, {"member": "1.07 nm, of Al19Ni19", "r²SCAN": 2.06, "PBEsol": 2.08, "RPBE": 1.65}, {"member": "1.27 nm, of Al27Ni27", "r²SCAN": 2.05, "PBEsol": 2.07, "RPBE": 1.65}, {"member": "1.49 nm, of Al37Ni37", "r²SCAN": 2.02, "PBEsol": 2.04, "RPBE": 1.62}, {"member": "1.92 nm, of Al61Ni61", "r²SCAN": 1.98, "PBEsol": 2.0, "RPBE": 1.59}], "agreement": {"margin": 0.03, "all methods": {"on_each_member's_sign": {"agree": 7, "disagree": 0}, "on_each_pair's_order": {"agree": 17, "disagree": 0, "too_close_to_tell": 4}}, "PBEsol against r²SCAN": {"on_each_member's_sign": {"agree": 7, "disagree": 0}, "on_each_pair's_order": {"agree": 19, "disagree": 0, "too_close_to_tell": 2}, "mean_difference": 0.0186, "mean_absolute_difference_as_percent_of_the_mean_size": 0.9, "mean_absolute_difference_in_changes_between_members_as_percent_of_their_mean_size": 2.0}, "RPBE against r²SCAN": {"on_each_member's_sign": {"agree": 7, "disagree": 0}, "on_each_pair's_order": {"agree": 17, "disagree": 0, "too_close_to_tell": 4}, "mean_difference": -0.421, "mean_absolute_difference_as_percent_of_the_mean_size": 19.9, "mean_absolute_difference_in_changes_between_members_as_percent_of_their_mean_size": 25.3}}}]}